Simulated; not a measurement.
{"material": "I-42d CuAlS₂(101) on F-43m AlP(110)", "family": "junctions of semiconductors and insulators", "design": {"substrate": "AlP", "film": "CuAlS2", "fit": 1}, "method": "One abrupt interface between two stoichiometric slabs in vacuum, at 0 K, with the film strained to the substrate. Indices are on the axes of each space group's standard setting. Each crystal was relaxed beforehand in r²SCAN+rVV10 in VASP. The learned potential PET-MAD ranked its faces and endings, and with D3 chose the arrangement, and but for magnetic metals and some other magnets set the film's thinning and inner displacements and each slab's far face, which DFT holds as they are. r²SCAN+rVV10 in our DFT code (PAW, 480 eV, dipole correction) relaxed up to 6 Å on each side of the interface, and the same atoms of each slab alone, for up to three pairs of endings. The values are those of the pair with the highest work of separation less the cost of its two cuts, which is the potential's less what the bare slabs gain in DFT. Band edges are those of the unstrained bulk crystals in HSE06, plus any spin–orbit shift from r²SCAN in VASP, lined up by the atoms' potentials in each slab's middle, and followed to the interface along any field there.", "check_against_measurements": {"summary": "The valence offsets were compared with published measurements on 103 pairs, whatever face was measured, and the conduction offsets on 40, many of them derived from measured gaps. They were 0.91 and 0.93 eV off (root mean square). Half of the valence offsets were within 0.38 eV, but 19 missed by over 1 eV, and the worst by 3.9 eV. Sorted afterwards, those with a face that is said to be made neutral by a partly filled plane, or with a warning of a field, did no better than predicting no change, and those with a gap of over 6 eV were about 1.2 eV off. The work and the dipole are unchecked. About a fifth of the library was added after this comparison: most of its magnets, ordered alloys and semimetals, every crystal of over 24 atoms, and those with Pr, Nd or a noble gas.", "properties": {"valence offset": {"bar": "missed, with a mean error in a change of 0.92 eV, against a bar of 0.35 and 1.76 for predicting no change", "least_change_taken_as_resolved": "0.95 eV"}, "conduction offset": {"bar": "missed, with a mean error in a change of 0.70 eV, against a bar of 0.35 and 1.42 for predicting no change", "least_change_taken_as_resolved": "0.95 eV"}}}, "known_limit": "Our DFT code often warns that a k-mesh, which is shifted off Γ, lacks the crystal's symmetry. For 107 bulk crystals with that warning, the HSE06 gaps were within 0.1 eV of VASP's. Its effect on the slabs is untested.", "warnings": ["Nothing tests how far the two crystals would react in time, or whether this interface could be grown. Other faces, endings or oxygen contents can give very different values."], "substrate": {"formula": "AlP", "space_group": "F-43m", "lattice_lengths_A": [5.464, 5.464, 5.464], "face": "(110)", "cells_in_the_ending": 1, "outer_planes_before_relaxing": "AlP, AlP at 1.9 Å", "on_the_relaxed_bare_face": "each element's outermost atom lies at a depth of 0.0 Å for P and 0.6 Å for Al", "hse06_gap_eV": 2.27, "r2scan_rvv10_gap_without_spin_orbit_coupling_eV": 1.86, "spin_orbit_coupling_included": false, "bare_ionisation_energy_eV": 6.28, "bare_electron_affinity_eV": 4.02}, "film": {"formula": "CuAlS2", "space_group": "I-42d", "lattice_lengths_A": [5.277, 5.277, 10.446], "face": "(101)", "cells_in_the_ending": 1, "outer_planes_before_relaxing": "S, Al at 0.6 Å, S at 1.1 Å, Al at 1.7 Å", "on_the_relaxed_bare_face": "each element's outermost atom lies at a depth of 0.0 Å for S, 1.1 Å for Al and 2.8 Å for Cu", "note": "The lattice lengths are the unstrained crystal's, and the bare levels the strained film's.", "hse06_gap_eV": 3.14, "r2scan_rvv10_gap_without_spin_orbit_coupling_eV": 2.24, "spin_orbit_coupling_included": true, "bare_ionisation_energy_eV": 6.53, "bare_electron_affinity_eV": 3.4}, "fit": "2 cells of CuAlS₂(101) on 3 of AlP(110), with [010] along [001], in 63.3 Å² and 124 atoms; the film is strained by +3.5% and −1.0% in the plane and −1.5% along its normal", "values": {"valence_offset_eV": 0.02, "conduction_offset_eV": 0.89, "work_of_separation_J_per_m2": 0.71, "shortest_distance_across_A": 2.16, "interface_dipole_eV": 0.27, "alignment": "between types I and II, as the two valence edges are nearly level"}, "standard_errors": {}, "definitions": {"valence_offset_eV": "The film's valence edge less the substrate's.", "conduction_offset_eV": "The film's conduction edge less the substrate's.", "work_of_separation_J_per_m2": "The energy to part the interface into two relaxed slabs, with the film still strained.", "shortest_distance_across_A": "The shortest distance between an atom of the substrate and one of the film.", "interface_dipole_eV": "How far joining raises the film's levels against the substrate's, from where a common vacuum level puts them."}, "search": ["the learned potential PET-MAD, with D3's dispersion, relaxed 32 placings of 2 pairs of endings, and has a work of separation of 0.67 J/m² for this one", "AlP ends, before relaxing and in one cell of its face, in AlP, AlP at 1.9 Å", "CuAlS₂ ends, before relaxing and in one cell of its face, in S, Al at 0.6 Å, S at 1.1 Å, Al at 1.7 Å"], "other_endings": ["in the same DFT with CuAlS₂ ending in Cu, S at 0.6 Å, Cu at 1.2 Å, S at 1.8 Å, which ranks 0.12 J/m² behind: valence offset +0.22 eV, conduction offset +1.09 eV, dipole +0.22 eV and work of separation 0.59 J/m², with a bare ionisation energy of 6.28 eV for CuAlS₂ and Cu–P nearest across (its joined cell's furthest atom, of Cu, moved 0.73 Å)"], "bonding": "shortest distance across 2.16 Å (S–P, the film's atom first); contacts within 1.17 times their covalent radii and 0.7 Å of both atoms' shortest: S–P 1.6 per nm² at 2.16 Å, S–Al 3.2 per nm² at 2.31–2.51 Å, Al–P 1.6 per nm² at 2.34 Å, Al–Al 1.6 per nm² at 2.59 Å", "structure": {"cell_A": [[0.0, 5.464, 0.0], [-11.59, 0.0, 0.0], [0.0, 0.0, 50.4]], "symbols": "Al P Al P Al P Al P Al P Al P Al P Al P Al P Al P Al P Al P Al P Al P Al P Al P Al P Al P Al P Al P Al P Al P Al P Al P Al P Al P Al P Al P Al P Al P Cu S Cu S Al S Al S Cu S Cu S Al S Al S Cu S Cu S Al S Al S Cu S Cu S Al S Al S Cu S Cu S Al S Al S Cu S Cu S Al S Al S Cu S Cu S Al S Al S Cu S Cu S Al S Al S", "substrate_atoms": 60, "positions_from_the_learned_potential_A": [[-5.8, 2.33, 7.37], [-7.73, 1.22, 6.77], [-7.73, 0.0, 8.79], [-5.8, 4.1, 8.88], [-5.79, 2.72, 10.82], [-7.73, 1.34, 10.78], [-7.73, 0.0, 12.73], [-5.8, 4.1, 12.73], [-5.8, 2.73, 14.66], [-7.73, 1.37, 14.66], [-7.73, 0.0, 16.59], [-5.8, 4.1, 16.59], [-5.8, 2.73, 18.52], [-7.73, 1.37, 18.52], [-7.73, 0.01, 20.49], [-5.81, 4.08, 20.5], [-5.78, 2.64, 22.39], [-7.77, 1.38, 22.5], [-7.67, 5.39, 24.37], [-5.77, 4.04, 24.31], [-1.94, 2.33, 7.37], [-3.87, 1.22, 6.77], [-3.86, 0.0, 8.79], [-1.93, 4.1, 8.88], [-1.93, 2.72, 10.82], [-3.86, 1.34, 10.78], [-3.86, 0.0, 12.73], [-1.93, 4.1, 12.73], [-1.93, 2.73, 14.66], [-3.86, 1.37, 14.66], [-3.86, 0.0, 16.59], [-1.93, 4.1, 16.59], [-1.93, 2.73, 18.52], [-3.86, 1.37, 18.52], [-3.87, 5.46, 20.43], [-1.93, 4.12, 20.38], [-1.89, 2.78, 22.3], [-3.82, 1.38, 22.33], [-3.71, 5.27, 24.07], [-1.9, 3.93, 24.26], [-9.66, 2.33, 7.37], [-0.0, 1.22, 6.77], [-0.0, 0.0, 8.79], [-9.66, 4.1, 8.88], [-9.66, 2.72, 10.82], [-11.59, 1.34, 10.78], [0.0, 0.0, 12.73], [-9.66, 4.1, 12.73], [-9.66, 2.73, 14.66], [0.0, 1.37, 14.66], [0.0, 0.0, 16.59], [-9.66, 4.1, 16.59], [-9.66, 2.73, 18.52], [0.0, 1.37, 18.52], [-11.58, 5.46, 20.43], [-9.65, 4.1, 20.47], [-9.7, 2.74, 22.39], [-0.0, 1.36, 22.33], [-0.28, 0.14, 24.35], [-9.79, 4.28, 24.28], [-11.12, 4.66, 43.03], [-9.85, 0.78, 43.63], [-8.57, 4.91, 42.4], [-0.66, 3.09, 42.13], [-10.42, 1.76, 41.73], [-8.7, 3.12, 41.06], [-1.11, 4.59, 40.47], [-10.99, 0.49, 39.9], [-9.22, 4.58, 39.34], [-1.71, 3.27, 38.73], [-11.56, 1.87, 38.15], [-9.79, 3.22, 37.54], [-8.06, 1.86, 36.99], [-0.52, 0.45, 36.41], [-10.36, 4.59, 35.83], [-8.64, 0.5, 35.28], [-1.09, 1.85, 34.67], [-10.95, 3.27, 34.09], [-9.21, 1.87, 33.51], [-1.64, 0.49, 32.9], [-11.5, 4.6, 32.35], [-9.75, 0.45, 31.77], [-8.01, 4.59, 31.18], [-0.45, 3.21, 30.67], [-10.29, 1.85, 30.04], [-8.57, 3.27, 29.4], [-0.97, 4.7, 28.99], [-10.84, 0.55, 28.24], [-9.22, 4.59, 27.68], [-1.52, 3.18, 27.39], [-0.12, 1.71, 26.38], [-9.69, 3.04, 26.05], [-5.32, 1.93, 43.03], [-4.06, 3.51, 43.63], [-2.78, 2.18, 42.4], [-6.46, 0.36, 42.13], [-4.62, 4.49, 41.73], [-2.9, 0.39, 41.06], [-6.91, 1.86, 40.47], [-5.2, 3.22, 39.9], [-3.43, 1.84, 39.34], [-7.51, 0.54, 38.73], [-5.77, 4.6, 38.15], [-4.0, 0.49, 37.54], [-2.27, 4.6, 36.99], [-6.31, 3.18, 36.41], [-4.57, 1.86, 35.83], [-2.84, 3.23, 35.28], [-6.88, 4.59, 34.67], [-5.15, 0.54, 34.09], [-3.41, 4.6, 33.51], [-7.44, 3.22, 32.9], [-5.71, 1.86, 32.35], [-3.95, 3.18, 31.77], [-2.19, 1.87, 31.21], [-6.33, 0.53, 30.58], [-4.56, 4.62, 30.09], [-2.81, 0.51, 29.52], [-6.89, 1.82, 28.73], [-5.12, 3.23, 28.32], [-3.27, 1.97, 27.86], [-7.47, 0.36, 26.83], [-5.53, 4.56, 26.57], [-4.09, 0.78, 26.15]], "relaxed_positions_A": [[-5.8, 2.33, 7.37], [-7.73, 1.22, 6.77], [-7.73, 0.0, 8.79], [-5.8, 4.1, 8.88], [-5.79, 2.72, 10.82], [-7.73, 1.34, 10.78], [-7.73, 0.0, 12.73], [-5.8, 4.1, 12.73], [-5.8, 2.73, 14.66], [-7.73, 1.37, 14.66], [-7.73, 0.0, 16.59], [-5.8, 4.1, 16.59], [-5.8, 2.73, 18.52], [-7.73, 1.37, 18.52], [-7.73, 0.01, 20.5], [-5.81, 4.08, 20.5], [-5.78, 2.65, 22.4], [-7.76, 1.38, 22.51], [-7.67, 5.4, 24.39], [-5.77, 4.03, 24.32], [-1.94, 2.33, 7.37], [-3.87, 1.22, 6.77], [-3.86, 0.0, 8.79], [-1.93, 4.1, 8.88], [-1.93, 2.72, 10.82], [-3.86, 1.34, 10.78], [-3.86, 0.0, 12.73], [-1.93, 4.1, 12.73], [-1.93, 2.73, 14.66], [-3.86, 1.37, 14.66], [-3.86, 0.0, 16.59], [-1.93, 4.1, 16.59], [-1.93, 2.73, 18.52], [-3.86, 1.37, 18.52], [-3.87, 5.45, 20.44], [-1.93, 4.12, 20.39], [-1.89, 2.79, 22.31], [-3.82, 1.38, 22.34], [-3.72, 5.28, 24.09], [-1.9, 3.93, 24.29], [-9.66, 2.33, 7.37], [-0.0, 1.22, 6.77], [-0.0, 0.0, 8.79], [-9.66, 4.1, 8.88], [-9.66, 2.72, 10.82], [-11.59, 1.34, 10.78], [0.0, 0.0, 12.73], [-9.66, 4.1, 12.73], [-9.66, 2.73, 14.66], [0.0, 1.37, 14.66], [0.0, 0.0, 16.59], [-9.66, 4.1, 16.59], [-9.66, 2.73, 18.52], [0.0, 1.37, 18.52], [-11.58, 5.47, 20.44], [-9.65, 4.1, 20.47], [-9.7, 2.75, 22.41], [0.0, 1.37, 22.35], [-0.28, 0.13, 24.36], [-9.78, 4.29, 24.29], [-11.12, 4.65, 43.06], [-9.86, 0.78, 43.66], [-8.58, 4.9, 42.43], [-0.67, 3.09, 42.16], [-10.42, 1.75, 41.76], [-8.7, 3.12, 41.09], [-1.11, 4.59, 40.5], [-10.99, 0.49, 39.93], [-9.23, 4.57, 39.37], [-1.72, 3.26, 38.76], [-11.57, 1.86, 38.18], [-9.8, 3.22, 37.57], [-8.07, 1.86, 37.02], [-0.52, 0.45, 36.44], [-10.36, 4.59, 35.86], [-8.64, 0.49, 35.31], [-1.09, 1.85, 34.7], [-10.95, 3.26, 34.12], [-9.21, 1.86, 33.54], [-1.65, 0.48, 32.93], [-11.51, 4.59, 32.38], [-9.75, 0.45, 31.8], [-8.01, 4.59, 31.2], [-0.45, 3.21, 30.69], [-10.29, 1.86, 30.06], [-8.57, 3.28, 29.42], [-0.97, 4.69, 28.99], [-10.83, 0.54, 28.26], [-9.21, 4.58, 27.69], [-1.51, 3.16, 27.39], [-0.1, 1.7, 26.41], [-9.68, 3.03, 26.05], [-5.33, 1.92, 43.06], [-4.06, 3.51, 43.66], [-2.78, 2.17, 42.43], [-6.46, 0.36, 42.16], [-4.63, 4.48, 41.76], [-2.9, 0.39, 41.09], [-6.91, 1.85, 40.5], [-5.2, 3.22, 39.93], [-3.43, 1.84, 39.37], [-7.51, 0.53, 38.76], [-5.77, 4.6, 38.18], [-4.0, 0.48, 37.57], [-2.27, 4.59, 37.02], [-6.31, 3.18, 36.44], [-4.57, 1.86, 35.86], [-2.85, 3.22, 35.31], [-6.88, 4.58, 34.7], [-5.16, 0.53, 34.12], [-3.41, 4.6, 33.54], [-7.44, 3.22, 32.93], [-5.71, 1.86, 32.38], [-3.96, 3.18, 31.8], [-2.19, 1.87, 31.24], [-6.33, 0.53, 30.61], [-4.56, 4.61, 30.1], [-2.8, 0.51, 29.54], [-6.89, 1.82, 28.75], [-5.11, 3.23, 28.34], [-3.26, 1.96, 27.87], [-7.46, 0.36, 26.85], [-5.53, 4.55, 26.58], [-4.1, 0.78, 26.16]], "largest_force_eV_per_A": 0.017}, "run_times": ["structure search with the learned potential PET-MAD and D3 (124 atoms): 190 s on 16 vCPUs (AMD EPYC).", "r²SCAN+rVV10 potentials and edges of a bulk crystal in our DFT code, 2 runs (2 to 8 atoms): 6 to 12 s each on 16 vCPUs (AMD EPYC).", "HSE06 band edges of a bulk crystal in our DFT code, 2 runs (2 to 8 atoms): 4 to 15 s each on 16 vCPUs (AMD EPYC).", "r²SCAN+rVV10 relaxation of a slab in our DFT code, 5 runs (60 to 124 atoms): 54 to 292 s each on 16 vCPUs (Intel Xeon).", "r²SCAN+rVV10 single point of a slab in our DFT code, 5 runs (60 to 124 atoms): 21 to 134 s each on 16 vCPUs (Intel Xeon)."]}